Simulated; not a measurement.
{"property": "binding of a point defect to a dislocation", "host": "Cu", "host_structure": "fcc", "dislocation": "1/2⟨110⟩ edge dislocation", "burgers_vector": "1/2⟨110⟩, 2.52 Å long", "line": "⟨112⟩", "glide_plane": "{111}", "defect": "Ag in place of Cu", "series": ["Substitutes for Cu, and its vacancy, at the 1/2⟨110⟩ edge dislocation in Cu, by defect", "Ag in place of Cu at the dislocations of Cu, by dislocation", "Substitutional Ag at the 1/2⟨110⟩ edge dislocation in fcc elements, by host"], "definition": "The defect's energy in the perfect crystal less that at its best place found at the core, each over the same cell without it, so that a positive value means attraction. The defect is defined by the atoms added and removed, and may take any shape.", "cell": "A periodic cell of 744 atoms, 8.7 Å long along the line, has two straight dislocations of opposite sign. Each lies 22 Å from the nearest other, and the cell was strained to cancel its mean normal stresses across the line, which leaves shear stresses of up to 0.7 GPa. Like dislocations repeat every 39 Å on a glide plane, which makes a split or spread core narrower than a lone one. One dislocation takes the defect.", "method": "Plane-wave PAW DFT in our DFT code, at 0 K, with no vibrations or spin–orbit coupling. Every run has a cutoff of 330 eV (the middle of its fade, and below the program's default for many elements), with our DFT code's larger frozen core for Cu, and Gaussian smearing of 0.25 eV. PBEsol relaxed the structures, at its own lattice. The values in r²SCAN and RPBE are single points on those, scaled to each one's own volume. Each supercell's energy follows our DFT code's search for lower electronic states, magnetic ones included. The reference is a perfect supercell of 288 atoms with the same length along the line. Forces are under 0.02 eV/Å, with the atoms over 10 Å across the line from the defect held, on a 1×1×2 k-mesh that is shifted by a quarter step. Half-shifted meshes of 2×2×7 and 3×3×7 in the two cells, run from the same moments with no new search, change PBEsol's binding by +0.00 eV, which is added to each method's value. They also decide between places within 0.08 eV.", "search": "At the core the learned potential PET-MAD made 47 relaxations, from unlike sites and from random leaps. DFT relaxed 5 structures: the lowest of those and some sites picked for their strain or bonding. The perfect crystal was searched likewise, with 1 in DFT.", "known_errors": "This kind of calculation narrowly missed its check against measurements. r²SCAN gave 9 of 13 bindings within a factor of 1.5 (median error 18%), while H in Al, N in Fe, O in Ta and Ag in Al were 36 to 70% too weak. Differences between like cases had 13 of 16 signs right, but a median error of 53%, where 50% was allowed. That covers only the hosts Al, Fe, Ni, Cu, Ag, Ta and W. In a test with embedded-atom potentials, this cell bound a vacancy 16% more strongly in Al and 26% more strongly in Cu than a cell over twice as wide. In 5 DFT repeats, a line at least half as long again changed the binding by 0.015 eV (3%) on average. In 11 random cases, a search twice as wide and from another seed changed none by over 0.03 eV (3%). On nine bindings in Al, Cu, Mo and W, eight of them in smaller cells, r²SCAN in VASP differed by 0.012 eV (2%) on average, and by at most 0.035 eV (9%). On 27 in Al, Nb and Ta it differed by 0.029 eV (4%) on average, and most for Fe, whose moments differed too: by 0.12 eV (14%) in Ta, and by 0.23 eV in Nb, where our DFT code found no binding. In 58 tests of r²SCAN, PBEsol and RPBE on small cells, these settings gave forces within 0.5% of those at 600 eV with the default cores.", "binding_energy_eV": {"PBEsol": 0.28, "r²SCAN": 0.29, "RPBE": 0.24}, "agreement": "All find attraction. They span 0.05 eV, or 19% of their mean size.", "by_place": {"about": "PBEsol's binding at each unlike place that it relaxed, on the relaxations' mesh, plus the finer meshes' change of the best place's binding. So the other rows can be 0.1 eV off.", "columns": ["x from the core's middle (Å)", "y", "the clean site's volume (% over the crystal's)", "nearest atoms", "binding (eV)"], "rows": [[4.1, 1.3, 5.9, "13 Cu at 2.53–2.98 Å", 0.28], [-5.3, 1.3, 5.8, "13 Cu at 2.53–2.92 Å", 0.27], [15.9, -0.4, 0.0, "12 Cu at 2.57–2.59 Å", 0.0, "between the dislocations"], [-4.8, -2.9, -2.6, "12 Cu at 2.51–2.61 Å", -0.17], [4.8, -0.8, -2.5, "11 Cu at 2.48–2.63 Å", -0.17]]}, "structures_in_PBEsol": {"about": "Of the main states. Atoms are given in Å from the guest, with z along the line, and at the core y normal to {111}. The crystal's nearest neighbours are 2.52 Å apart. A Löwdin charge depends on its basis, and suits only a comparison of the two places.", "clean_core": {"atoms_unlike_the_crystal's_by_common_neighbour_analysis_in_4.36_ang_of_line": {"bcc": 2, "hcp": 10, "other": 8}}, "at_the_core": {"ang_from_the_core's_middle": 4.3, "side": "away from the extra half-plane (stretched)", "clean_site's_Voronoi_volume_percent_over_the_crystal's": 5.9, "nearest_atoms": "13 Cu at 2.53–2.98 Å", "ang_off_its_site": 0.01, "host_atoms_that_moved_over_0.3_bonds": 0, "Lowdin_charge_e": 0.2, "moment_added_to_the_cell_muB": 0.0, "atoms": ["Ag 0.00 0.00 0.00", "Cu -0.48 -2.19 -1.17", "Cu 0.75 -2.17 1.14", "Cu 1.34 2.11 0.60", "Cu -1.42 2.06 0.64", "Cu 1.42 0.02 2.17", "Cu -1.39 -0.01 -2.20", "Cu -0.03 2.05 -1.62", "Cu -1.43 0.00 2.27", "Cu 1.42 0.04 -2.28", "Cu -2.76 0.01 0.06", "Cu 2.76 0.09 -0.10", "Cu -1.66 -2.10 0.98", "Cu 1.91 -2.05 -1.00", "Cu -0.03 2.01 2.76", "Cu -2.70 2.00 -1.56", "Cu 2.61 2.11 -1.62", "Cu -2.86 -2.07 -1.25"]}, "in_the_perfect_crystal": {"nearest_atoms": "12 Cu at 2.58 Å", "ang_off_its_site": 0.0, "host_atoms_that_moved_over_0.3_bonds": 0, "Lowdin_charge_e": 0.21, "moment_added_to_the_cell_muB": 0.0, "atoms": ["Ag 0.00 0.00 0.00", "Cu 1.29 0.00 -2.23", "Cu -1.29 0.00 -2.23", "Cu -1.29 0.00 2.23", "Cu 1.29 0.00 2.23", "Cu -1.29 -2.11 -0.74", "Cu 1.29 -2.11 -0.74", "Cu -1.29 2.11 0.74", "Cu 1.29 2.11 0.74", "Cu 0.00 2.11 -1.49", "Cu 2.58 0.00 0.00", "Cu 0.00 -2.11 1.49", "Cu -2.58 0.00 0.00", "Cu 0.00 -2.06 -2.90", "Cu 0.00 2.06 2.90", "Cu 2.52 2.06 -1.46", "Cu -2.52 2.06 -1.46", "Cu -2.52 -2.06 1.46", "Cu 2.52 -2.06 1.46"]}}, "run_times": ["PBEsol relaxation of the host alone in the dipole's cell, with a search for lower electronic states, in our DFT code (744 atoms): 177 s on one H200.", "a search of a defect's sites and shapes, with the learned potential PET-MAD, 2 runs (288 to 744 atoms): 109 to 204 s each on 16 vCPUs (AMD EPYC).", "PBEsol relaxation of the defect in the dipole's cell, with a search for lower electronic states, in our DFT code, 4 runs (744 atoms): 159 to 167 s each on one H200.", "PBEsol relaxation of the defect in the dipole's cell, with a search for lower electronic states, in our DFT code (744 atoms): 176 s on one H100.", "PBEsol single point of the host alone in the dipole's cell, on a finer mesh, in our DFT code (744 atoms): 81 s on one H200.", "PBEsol single point of the defect in the dipole's cell, on a finer mesh, in our DFT code (744 atoms): 104 s on one H100.", "PBEsol single point of the defect in the dipole's cell, on a finer mesh, in our DFT code (744 atoms): 88 s on one H200.", "r²SCAN single point of the defect in the dipole's cell, with a search for lower electronic states, in our DFT code (744 atoms): 270 s on one H100.", "r²SCAN single point of the host alone in the dipole's cell, with a search for lower electronic states, in our DFT code (744 atoms): 252 s on one H200.", "RPBE single point of the defect in the dipole's cell, with a search for lower electronic states, in our DFT code (744 atoms): 162 s on one H200.", "RPBE single point of the host alone in the dipole's cell, with a search for lower electronic states, in our DFT code (744 atoms): 149 s on one H200.", "PBEsol relaxation of the host alone in the perfect supercell, with a search for lower electronic states, in our DFT code (288 atoms): 675 s on 16 vCPUs (AMD EPYC).", "PBEsol relaxation of the defect in the perfect supercell, with a search for lower electronic states, in our DFT code (288 atoms): 825 s on 16 vCPUs (AMD EPYC).", "PBEsol single point of the host alone in the perfect supercell, on a finer mesh, in our DFT code (288 atoms): 26 s on one H200.", "PBEsol single point of the defect in the perfect supercell, on a finer mesh, in our DFT code (288 atoms): 25 s on one H200.", "r²SCAN single point of the defect in the perfect supercell, with a search for lower electronic states, in our DFT code (288 atoms): 1,116 s on 16 vCPUs (AMD EPYC).", "r²SCAN single point of the host alone in the perfect supercell, with a search for lower electronic states, in our DFT code (288 atoms): 1,146 s on 16 vCPUs (AMD EPYC).", "RPBE single point of the defect in the perfect supercell, with a search for lower electronic states, in our DFT code (288 atoms): 714 s on 16 vCPUs (AMD EPYC).", "RPBE single point of the host alone in the perfect supercell, with a search for lower electronic states, in our DFT code (288 atoms): 707 s on 16 vCPUs (AMD EPYC)."]}